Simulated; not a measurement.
{"material": "Im-3m Mo(110) on Pbcn AlTaO₄(010)", "family": "metals on semiconductors and insulators", "design": {"substrate": "AlTaO4", "film": "Mo", "fit": 1}, "method": "One abrupt interface between two stoichiometric slabs in vacuum, at 0 K, with the film strained to the substrate. Indices are on the axes of each space group's standard setting. Each crystal was relaxed beforehand in r²SCAN+rVV10 in VASP. The learned potential PET-MAD ranked its faces and endings, and with D3 chose the arrangement, and but for magnetic metals and some other magnets set the film's thinning and inner displacements and each slab's far face, which DFT holds as they are. r²SCAN+rVV10 in our DFT code (PAW, 480 eV, dipole correction) relaxed up to 6 Å on each side of the interface, and the same atoms of each slab alone, for up to three pairs of endings. The values are those of the pair with the highest work of separation less the cost of its two cuts, which is the potential's less what the bare slabs gain in DFT. Band edges are those of the unstrained bulk crystals in HSE06, plus any spin–orbit shift from r²SCAN in VASP, lined up by the atoms' potentials in each slab's middle, and followed to the interface along any field there.", "check_against_measurements": {"summary": "The barriers were compared with published measurements on 249 pairs, whatever face was measured and with a pair's two barriers related by its measured gap, and were 0.45 eV off for electrons and 0.53 for holes (root mean square), with the largest misses on wide gaps. Their differences between two substrates under one metal beat predicting none, though for electrons only narrowly without the gaps of over 5 eV, but those between two metals on one substrate didn't: they were 0.44 eV off against 0.38, though 70% of those measured at 0.2 eV or more had the right sign. The works were compared with those of 62 pairs, mostly from liquid drops on ceramics or glass and then raised by 28% (the median by which the solid metals' calculated surface energies exceed their liquids' measured surface tensions), and were 0.76 J/m² too high on average, most of all on nitrides, SiC and diamond, and their differences were worse than predicting none (1.04 against 0.54 J/m²). The dipole is unchecked. Where two metals' barriers were calculated to differ by 0.65 eV or more, the measured difference was typically a third of that, so a ranking of metals is the calculation's, and may not hold in real contacts. The 25 electron barriers that were calculated at 0.6 eV or less, with 1.5 eV or more for holes, were 0.5 eV too low on average. About a fifth of the library was added after this comparison: most of its magnets, ordered alloys and semimetals, every crystal of over 24 atoms, and those with Pr, Nd or a noble gas. Eleven electron barriers with those metals, seven of them Cr's, were then 0.77 eV off, or 0.43 without Cr on BN, which was 2.2 eV too low. Three more were stopped unfinished.", "properties": {"electron barrier": {"bar": "missed, with an error in a change of substrate of 0.63 eV, against a bar of 0.40 and 1.31 for predicting no change", "least_change_taken_as_resolved": "0.65 eV"}, "hole barrier": {"bar": "missed, with an error in a change of substrate of 0.80 eV, against a bar of 0.40 and 1.71 for predicting no change", "least_change_taken_as_resolved": "0.8 eV"}}, "failed": {"a barrier's change between two metals on one substrate": "an error of 0.44 eV, against a bar of 0.40 and 0.38 for predicting no change", "work of separation": "an error in a change of 1.04 J/m², against a bar of 0.45 and 0.54 for predicting no change"}}, "warnings": ["Nothing tests how far the two crystals would react in time, or whether this interface could be grown. Other faces, endings or oxygen contents can give very different values."], "caution": "Some of these results are doubtful; see the notes after them.", "substrate": {"formula": "AlTaO4", "space_group": "Pbcn", "lattice_lengths_A": [4.462, 11.259, 4.749], "face": "(010)", "cells_in_the_ending": 1, "outer_planes_before_relaxing": "AlO₂, TaO₂ at 1.4 Å, TaO₂ at 2.9 Å", "on_the_relaxed_bare_face": "each element's outermost atom lies at a depth of 0.0 Å for O, 0.4 Å for Al and 1.2 Å for Ta", "hse06_gap_eV": 4.98, "r2scan_rvv10_gap_without_spin_orbit_coupling_eV": 3.94, "spin_orbit_coupling_included": true, "bare_ionisation_energy_eV": 7.73, "bare_electron_affinity_eV": 2.75}, "film": {"formula": "Mo", "space_group": "Im-3m", "lattice_lengths_A": [3.149, 3.149, 3.149], "face": "(110)", "cells_in_the_ending": 1, "outer_planes_before_relaxing": "Mo, Mo at 2.2 Å", "note": "The lattice lengths are the unstrained crystal's, and the bare levels the strained film's.", "bare_work_function_eV": 4.72}, "fit": "6 cells of Mo(110) on 2 of AlTaO₄(010), with [1-10] along [100], in 42.4 Å² and 132 atoms; the film is strained by +0.5% and +0.2% in the plane and −0.2% along its normal", "values": {"electron_barrier_eV": 0.5, "hole_barrier_eV": 4.48, "work_of_separation_J_per_m2": 1.72, "shortest_distance_across_A": 2.34, "interface_dipole_eV": 1.47}, "standard_errors": {}, "definitions": {"electron_barrier_eV": "The substrate's conduction edge less the Fermi level.", "hole_barrier_eV": "The Fermi level less the substrate's valence edge.", "work_of_separation_J_per_m2": "The energy to part the interface into two relaxed slabs, with the film still strained.", "shortest_distance_across_A": "The shortest distance between an atom of the substrate and one of the film.", "interface_dipole_eV": "How far joining raises the film's levels against the substrate's, from where a common vacuum level puts them."}, "search": ["the learned potential PET-MAD, with D3's dispersion, relaxed 32 placings, and has a work of separation of 2.08 J/m² for this one", "AlTaO₄ ends, before relaxing and in one cell of its face, in AlO₂, TaO₂ at 1.4 Å, TaO₂ at 2.9 Å"], "other_endings": [], "bonding": "shortest distance across 2.34 Å (Mo–O, the film's atom first); contacts within 1.17 times their covalent radii and 0.7 Å of both atoms' shortest: Mo–O 18.9 per nm² at 2.34–2.45 Å, Mo–Al 4.7 per nm² at 2.53 Å", "structure": {"cell_A": [[4.462, 0.0, 0.0], [0.0, 9.498, 0.0], [0.0, 0.0, 48.0]], "symbols": "O O Al Ta O O O O Ta Al O O O O Al Ta O O O O Ta Al O O O O Al Ta O O O O Ta Al O O O O Al Ta O O O O Ta Al O O O O Al Ta O O O O Ta Al O O O O Al Ta O O O O Ta Al O O O O Al Ta O O O O Ta Al O O O O Al Ta O O O O Ta Al O O Mo Mo Mo Mo Mo Mo Mo Mo Mo Mo Mo Mo Mo Mo Mo Mo Mo Mo Mo Mo Mo Mo Mo Mo Mo Mo Mo Mo Mo Mo Mo Mo Mo Mo Mo Mo", "substrate_atoms": 96, "positions_from_the_learned_potential_A": [[1.18, 4.62, 6.87], [3.28, 2.5, 6.87], [0.0, 1.19, 7.23], [2.23, 3.56, 8.05], [0.96, 2.09, 8.41], [3.5, 0.29, 8.41], [1.24, 4.4, 9.79], [3.22, 2.72, 9.79], [4.46, 1.19, 10.09], [2.23, 3.56, 11.16], [1.19, 2.02, 11.3], [3.27, 0.36, 11.3], [3.27, 2.74, 12.57], [1.19, 4.39, 12.57], [2.23, 1.19, 12.66], [0.0, 3.56, 13.83], [3.24, 0.39, 14.04], [1.22, 1.99, 14.04], [3.45, 2.76, 15.45], [1.01, 4.36, 15.45], [2.23, 1.19, 15.67], [0.0, 3.56, 16.83], [3.42, 0.36, 16.92], [1.04, 2.01, 16.92], [1.04, 4.39, 18.2], [3.42, 2.74, 18.2], [0.0, 1.19, 18.29], [2.23, 3.56, 19.46], [1.01, 1.99, 19.67], [3.45, 0.39, 19.67], [1.22, 4.36, 21.08], [3.24, 2.76, 21.08], [0.0, 1.19, 21.3], [2.23, 3.56, 22.46], [1.19, 2.01, 22.55], [3.27, 0.36, 22.55], [3.26, 2.73, 23.86], [1.2, 4.38, 23.87], [2.23, 1.19, 23.9], [0.02, 3.52, 25.06], [3.23, 0.39, 25.35], [1.23, 1.98, 25.35], [3.47, 2.74, 26.76], [0.96, 4.41, 26.72], [2.23, 1.19, 27.01], [4.43, 3.66, 28.03], [3.35, 0.27, 28.3], [1.12, 2.11, 28.3], [1.18, 9.37, 6.87], [3.28, 7.25, 6.87], [0.0, 5.94, 7.23], [2.23, 8.31, 8.05], [0.96, 6.83, 8.41], [3.5, 5.04, 8.41], [1.24, 9.15, 9.79], [3.22, 7.47, 9.79], [4.46, 5.94, 10.09], [2.23, 8.31, 11.16], [1.19, 6.77, 11.3], [3.27, 5.1, 11.3], [3.27, 7.49, 12.57], [1.19, 9.13, 12.57], [2.23, 5.94, 12.66], [0.0, 8.31, 13.83], [3.24, 5.14, 14.04], [1.22, 6.74, 14.04], [3.45, 7.51, 15.45], [1.01, 9.11, 15.45], [2.23, 5.94, 15.67], [0.0, 8.31, 16.83], [3.42, 5.11, 16.92], [1.04, 6.76, 16.92], [1.04, 9.13, 18.2], [3.42, 7.49, 18.2], [0.0, 5.94, 18.29], [2.23, 8.31, 19.46], [1.01, 6.74, 19.67], [3.45, 5.14, 19.67], [1.22, 9.11, 21.08], [3.24, 7.51, 21.08], [0.0, 5.94, 21.3], [2.23, 8.31, 22.46], [1.19, 6.76, 22.55], [3.27, 5.11, 22.55], [3.27, 7.49, 23.87], [1.2, 9.14, 23.86], [2.23, 5.94, 23.87], [4.45, 8.36, 25.06], [3.24, 5.12, 25.31], [1.23, 6.76, 25.31], [3.51, 7.46, 26.72], [0.99, 9.14, 26.76], [2.23, 5.94, 26.83], [0.04, 8.22, 28.03], [3.25, 5.05, 28.27], [1.22, 6.83, 28.26], [4.45, 1.2, 41.13], [4.45, 9.11, 39.02], [4.45, 1.2, 36.8], [4.44, 9.1, 34.6], [4.45, 1.2, 32.45], [4.36, 9.18, 30.37], [2.22, 2.78, 41.13], [2.22, 1.2, 39.02], [2.22, 2.78, 36.8], [2.22, 1.2, 34.59], [2.26, 2.78, 32.38], [2.22, 1.2, 30.1], [4.45, 4.37, 41.13], [4.45, 2.78, 39.02], [4.45, 4.37, 36.8], [4.46, 2.79, 34.6], [0.02, 4.37, 32.34], [0.07, 2.7, 30.38], [2.22, 5.95, 41.13], [2.22, 4.36, 39.02], [2.22, 5.95, 36.8], [2.23, 4.37, 34.58], [2.22, 5.95, 32.28], [2.28, 4.38, 30.22], [4.45, 7.53, 41.13], [4.45, 5.95, 39.02], [4.45, 7.53, 36.8], [4.45, 5.95, 34.56], [4.42, 7.52, 32.34], [4.45, 5.93, 30.02], [2.22, 9.11, 41.13], [2.22, 7.53, 39.02], [2.22, 9.11, 36.8], [2.21, 7.52, 34.58], [2.18, 9.11, 32.38], [2.16, 7.51, 30.22]], "relaxed_positions_A": [[1.18, 4.62, 6.87], [3.28, 2.5, 6.87], [0.0, 1.19, 7.23], [2.23, 3.56, 8.05], [0.96, 2.09, 8.41], [3.5, 0.29, 8.41], [1.24, 4.4, 9.79], [3.22, 2.72, 9.79], [4.46, 1.19, 10.09], [2.23, 3.56, 11.16], [1.19, 2.02, 11.3], [3.27, 0.36, 11.3], [3.27, 2.74, 12.57], [1.19, 4.39, 12.57], [2.23, 1.19, 12.66], [0.0, 3.56, 13.83], [3.24, 0.39, 14.04], [1.22, 1.99, 14.04], [3.45, 2.76, 15.45], [1.01, 4.36, 15.45], [2.23, 1.19, 15.67], [0.0, 3.56, 16.83], [3.42, 0.36, 16.92], [1.04, 2.01, 16.92], [1.04, 4.39, 18.2], [3.42, 2.74, 18.2], [0.0, 1.19, 18.29], [2.23, 3.56, 19.46], [1.01, 1.99, 19.67], [3.45, 0.39, 19.67], [1.22, 4.36, 21.08], [3.24, 2.76, 21.08], [0.0, 1.19, 21.3], [2.23, 3.56, 22.46], [1.19, 2.01, 22.55], [3.27, 0.36, 22.55], [3.27, 2.73, 23.83], [1.19, 4.38, 23.83], [2.23, 1.19, 23.94], [0.0, 3.54, 25.07], [3.24, 0.38, 25.32], [1.22, 1.99, 25.32], [3.48, 2.75, 26.73], [0.96, 4.41, 26.71], [2.23, 1.19, 27.0], [4.43, 3.64, 28.05], [3.34, 0.3, 28.28], [1.12, 2.07, 28.28], [1.18, 9.37, 6.87], [3.28, 7.25, 6.87], [0.0, 5.94, 7.23], [2.23, 8.31, 8.05], [0.96, 6.83, 8.41], [3.5, 5.04, 8.41], [1.24, 9.15, 9.79], [3.22, 7.47, 9.79], [4.46, 5.94, 10.09], [2.23, 8.31, 11.16], [1.19, 6.77, 11.3], [3.27, 5.1, 11.3], [3.27, 7.49, 12.57], [1.19, 9.13, 12.57], [2.23, 5.94, 12.66], [0.0, 8.31, 13.83], [3.24, 5.14, 14.04], [1.22, 6.74, 14.04], [3.45, 7.51, 15.45], [1.01, 9.11, 15.45], [2.23, 5.94, 15.67], [0.0, 8.31, 16.83], [3.42, 5.11, 16.92], [1.04, 6.76, 16.92], [1.04, 9.13, 18.2], [3.42, 7.49, 18.2], [0.0, 5.94, 18.29], [2.23, 8.31, 19.46], [1.01, 6.74, 19.67], [3.45, 5.14, 19.67], [1.22, 9.11, 21.08], [3.24, 7.51, 21.08], [0.0, 5.94, 21.3], [2.23, 8.31, 22.46], [1.19, 6.76, 22.55], [3.27, 5.11, 22.55], [3.27, 7.49, 23.83], [1.19, 9.14, 23.83], [2.23, 5.94, 23.92], [4.46, 8.34, 25.07], [3.24, 5.12, 25.29], [1.22, 6.75, 25.29], [3.5, 7.47, 26.71], [0.98, 9.13, 26.73], [2.23, 5.94, 26.89], [0.03, 8.24, 28.04], [3.26, 5.06, 28.25], [1.2, 6.82, 28.25], [4.45, 1.19, 41.18], [4.46, 9.1, 39.06], [4.46, 1.19, 36.84], [4.44, 9.09, 34.64], [4.46, 1.19, 32.48], [4.39, 9.18, 30.39], [2.22, 2.77, 41.18], [2.23, 1.19, 39.06], [2.22, 2.77, 36.84], [2.22, 1.19, 34.64], [2.26, 2.77, 32.43], [2.23, 1.19, 30.15], [4.45, 4.36, 41.18], [4.46, 2.77, 39.06], [4.46, 4.36, 36.84], [4.47, 2.78, 34.64], [0.02, 4.37, 32.4], [0.06, 2.69, 30.39], [2.22, 5.94, 41.18], [2.23, 4.35, 39.06], [2.22, 5.94, 36.84], [2.23, 4.37, 34.62], [2.22, 5.94, 32.35], [2.26, 4.38, 30.26], [4.45, 7.52, 41.18], [4.46, 5.94, 39.06], [4.46, 7.52, 36.84], [4.46, 5.94, 34.61], [4.43, 7.51, 32.4], [4.46, 5.94, 30.1], [2.22, 9.1, 41.18], [2.23, 7.52, 39.06], [2.22, 9.11, 36.84], [2.21, 7.51, 34.62], [2.19, 9.12, 32.43], [2.19, 7.5, 30.26]], "largest_force_eV_per_A": 0.071}, "notes_on_the_results": {"known_limit": "Against measurements of liquid metals on crystals with a gap, this method's works of separation did worse than predicting no change. They are those of ideal, clean faces, and can be many times the measured ones, above all on diamond, SiC and nitrides. "}, "run_times": ["structure search with the learned potential PET-MAD and D3 (132 atoms): 311 s on 16 vCPUs (AMD EPYC).", "r²SCAN+rVV10 potentials and edges of a bulk crystal in our DFT code (24 atoms): 7 s on 16 vCPUs (AMD EPYC).", "HSE06 band edges of a bulk crystal in our DFT code (24 atoms): 12 s on 60 vCPUs (AMD EPYC).", "r²SCAN+rVV10 relaxation of a slab in our DFT code, 3 runs (36 to 132 atoms): 52 to 225 s each on 16 vCPUs (AMD EPYC, Intel Xeon).", "r²SCAN+rVV10 single point of a slab in our DFT code, 3 runs (36 to 132 atoms): 53 to 245 s each on 16 vCPUs (AMD EPYC, Intel Xeon)."]}